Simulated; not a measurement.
{"formula": "Rb2K2OAt2", "space_group": "I4/mmm", "property": "Bader charges", "method": {"name": "r²SCAN+rVV10, with Bader's analysis of the density", "program": "our DFT code", "known_error": "In our tests on over 100 crystals, our DFT code's and VASP's mean charges of an element differed by 0.01 e in the median, and by about 0.3 e at most, in perchlorates, where our DFT code's match a calculation with all the electrons."}, "notes": ["A Bader charge is not an oxidation state: in a salt it's usually smaller, and in an alloy it also counts how the atoms share the space.", "Our own script averages the atoms' charges, and gives any maximum of the density on a bond between two like atoms of a non-metal or metalloid to those atoms.", "The values leave out spin–orbit coupling.", "The remaining notes are on the crystal's structure and ground state.", "Nearly all the compounds of At from which the hull is built are copies of like elements' compounds, so a missing competing phase is likelier than usual.", "Spin–orbit coupling, left out unless a result names it, is strong in At. In our r²SCAN tests it raised four astatides' formation energies by 0.2 eV per At atom, lowered KAtF₄'s by as much, and narrowed the astatides' gaps by up to 0.9 eV.", "The gap in r²SCAN+rVV10 is typically 20 to 30% too narrow, by our tests."], "structure": {"cell": {"a": 5.357, "c": 18.272}, "sites": [["Rb", "4e", 0, 0, 0.1469], ["K", "4c", 0, 0.5, 0], ["O", "2a", 0, 0, 0], ["At", "4e", 0, 0, 0.3566]], "relaxed_in": "r²SCAN+rVV10", "starting_structure": "a guess, made by putting other elements into another crystal's structure, with its cell estimated from like compounds, by learned potentials and a fit to DFT's volumes"}, "values": {"mean_charges_e": {"Rb": 0.78, "K": 0.78, "O": -1.52, "At": -0.8}, "mean_basin_volumes_Å3": {"Rb": 30.3, "K": 21.9, "O": 21.8, "At": 65.9}}, "ground_state": {"method": "r²SCAN+rVV10", "program": "our DFT code", "energy_above_hull_meV_per_atom": 0, "magnetic_order": "none"}, "run_times": {"this_property": ["Our DFT code, r²SCAN+rVV10 single point with Bader charges (7 atoms, 147 k-points): 20 s on 4 vCPUs (Intel Xeon)."]}}